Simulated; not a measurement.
{"material": "R-3m CaGa₂As₂(11-20) on P-4m2 AlInAs₂(100) [zincblende (110)]", "family": "junctions of semiconductors and insulators", "design": {"substrate": "AlInAs2", "film": "CaGa2As2", "fit": 1}, "method": "One abrupt interface between two stoichiometric slabs in vacuum, at 0 K, with the film strained to the substrate. Indices are on the axes of each space group's standard setting. Each crystal was relaxed beforehand in r²SCAN+rVV10 in VASP. The learned potential PET-MAD ranked its faces and endings, and with D3 chose the arrangement, and but for magnetic metals and some other magnets set the film's thinning and inner displacements and each slab's far face, which DFT holds as they are. r²SCAN+rVV10 in our DFT code (PAW, 480 eV, dipole correction) relaxed up to 6 Å on each side of the interface, and the same atoms of each slab alone, for up to three pairs of endings. The values are those of the pair with the highest work of separation less the cost of its two cuts, which is the potential's less what the bare slabs gain in DFT. Band edges are those of the unstrained bulk crystals in HSE06, plus any spin–orbit shift from r²SCAN in VASP, lined up by the atoms' potentials in each slab's middle, and followed to the interface along any field there.", "check_against_measurements": {"summary": "The valence offsets were compared with published measurements on 103 pairs, whatever face was measured, and the conduction offsets on 40, many of them derived from measured gaps. They were 0.91 and 0.93 eV off (root mean square). Half of the valence offsets were within 0.38 eV, but 19 missed by over 1 eV, and the worst by 3.9 eV. Sorted afterwards, those with a face that is said to be made neutral by a partly filled plane, or with a warning of a field, did no better than predicting no change, and those with a gap of over 6 eV were about 1.2 eV off. The work and the dipole are unchecked. About a fifth of the library was added after this comparison: most of its magnets, ordered alloys and semimetals, every crystal of over 24 atoms, and those with Pr, Nd or a noble gas.", "properties": {"valence offset": {"bar": "missed, with a mean error in a change of 0.92 eV, against a bar of 0.35 and 1.76 for predicting no change", "least_change_taken_as_resolved": "0.95 eV"}, "conduction offset": {"bar": "missed, with a mean error in a change of 0.70 eV, against a bar of 0.35 and 1.42 for predicting no change", "least_change_taken_as_resolved": "0.95 eV"}}}, "known_limit": "Our DFT code often warns that a k-mesh, which is shifted off Γ, lacks the crystal's symmetry. For 107 bulk crystals with that warning, the HSE06 gaps were within 0.1 eV of VASP's. Its effect on the slabs is untested.", "warnings": ["Under this face, AlInAs₂'s ordered cell has planes with unlike shares of In and Al, where a random alloy's are alike. So its bare levels and the values belong to this ordering and ending, and needn't be the alloy's.", "AlInAs₂ is a small ordered cell, which stands for a crystal whose mixed atoms are usually disordered. Its gap and band edges may differ from a random one's by a few tenths of an eV.", "Nothing tests how far the two crystals would react in time, or whether this interface could be grown. Other faces, endings or oxygen contents can give very different values."], "caution": "Some of these results are doubtful; see the notes after them.", "substrate": {"formula": "AlInAs2", "space_group": "P-4m2", "lattice_lengths_A": [4.14, 4.14, 5.898], "face": "(100)", "cells_in_the_ending": 1, "outer_planes_before_relaxing": "AlAs, InAs at 2.1 Å", "on_the_relaxed_bare_face": "each element's outermost atom lies at a depth of 0.0 Å for As, 0.8 Å for Al and 2.2 Å for In", "hse06_gap_eV": 1.4, "r2scan_rvv10_gap_without_spin_orbit_coupling_eV": 1.22, "spin_orbit_coupling_included": true, "bare_ionisation_energy_eV": 5.44, "bare_electron_affinity_eV": 4.04}, "film": {"formula": "CaGa2As2", "space_group": "R-3m", "lattice_lengths_A": [3.976, 3.976, 24.89], "face": "(11-20)", "cells_in_the_ending": 1, "outer_planes_before_relaxing": "CaGa₂As₂, CaGa₂As₂ at 2.0 Å", "on_the_relaxed_bare_face": "each element's outermost atom lies at a depth of 0.0 Å for As, 0.2 Å for Ca and 0.4 Å for Ga", "note": "The lattice lengths are the unstrained crystal's, and the bare levels the strained film's.", "hse06_gap_eV": 0.4, "r2scan_rvv10_gap_without_spin_orbit_coupling_eV": 0.18, "spin_orbit_coupling_included": true, "bare_ionisation_energy_eV": 3.35, "bare_electron_affinity_eV": 2.95}, "fit": "2 cells of CaGa₂As₂(11-20) on 5 of AlInAs₂(100), with [1-100] along [011], in 122.1 Å² and 240 atoms; the film is strained by +4.7% and +2.1% in the plane and −1.4% along its normal", "values": {"valence_offset_eV": 1.33, "conduction_offset_eV": 0.33, "work_of_separation_J_per_m2": 0.98, "shortest_distance_across_A": 2.44, "interface_dipole_eV": -0.76, "alignment": "staggered (type II), with the lower conduction edge in AlInAs₂ and the higher valence edge in CaGa₂As₂"}, "standard_errors": {"valence_offset_eV": 0.2, "conduction_offset_eV": 0.2, "interface_dipole_eV": 0.2}, "definitions": {"valence_offset_eV": "The film's valence edge less the substrate's.", "conduction_offset_eV": "The film's conduction edge less the substrate's.", "work_of_separation_J_per_m2": "The energy to part the interface into two relaxed slabs, with the film still strained.", "shortest_distance_across_A": "The shortest distance between an atom of the substrate and one of the film.", "interface_dipole_eV": "How far joining raises the film's levels against the substrate's, from where a common vacuum level puts them.", "standard_errors": "Rough allowances for tied endings, a field in a slab, charge in r²SCAN's bands or a semimetal's gap on the k-mesh. They aren't statistical, and leave out the method's own error."}, "search": ["the learned potential PET-MAD, with D3's dispersion, relaxed 32 placings of 2 pairs of endings, and has a work of separation of 0.99 J/m² for this one", "AlInAs₂ ends, before relaxing and in one cell of its face, in AlAs, InAs at 2.1 Å", "CaGa₂As₂ ends, before relaxing and in one cell of its face, in CaGa₂As₂, CaGa₂As₂ at 2.0 Å", "AlInAs₂'s indices are on its ordered cell's axes, and its (100) is the (110) face of its parent zincblende"], "other_endings": ["in the same DFT with AlInAs₂ ending in InAs, AlAs at 2.1 Å, which ranks 0.08 J/m² behind: valence offset +1.28 eV, conduction offset +0.29 eV, dipole −0.70 eV and work of separation 0.90 J/m², with a bare ionisation energy of 5.33 eV for AlInAs₂ and As–As nearest across (its joined cell's furthest atom, of In, moved 0.66 Å; less sure, for charge in r²SCAN's own bands)"], "bonding": "shortest distance across 2.44 Å (As–As, the film's atom first); contacts within 1.17 times their covalent radii and 0.7 Å of both atoms' shortest: As–As 0.8 per nm² at 2.44 Å, As–Al 2.5 per nm² at 2.47–2.53 Å, Ga–As 1.6 per nm² at 2.48–2.61 Å, Ga–Al 0.8 per nm² at 2.61 Å, Ca–As 1.6 per nm² at 2.74–3.17 Å, Ca–Al 0.8 per nm² at 3.23 Å", "structure": {"cell_A": [[4.14, 5.898, 0.0], [-12.419, 11.796, 0.0], [0.0, 0.0, 60.48]], "symbols": "In As Al As In As Al As In As Al As In As Al As In As Al As In As Al As In As Al As In As Al As In As Al As In As Al As In As Al As In As Al As In As Al As In As Al As In As Al As In As Al As In As Al As In As Al As In As Al As In As Al As In As Al As In As Al As In As Al As In As Al As In As Al As In As Al As In As Al As In As Al As In As Al As In As Al As Ca Ga Ga As As Ca Ga Ga As As Ca Ga Ga As As Ca Ga Ga As As Ca Ga Ga As As Ca Ga Ga As As Ca Ga Ga As As Ca Ga Ga As As Ca Ga Ga As As Ca Ga Ga As As Ca Ga Ga As As Ca Ga Ga As As Ca Ga Ga As As Ca Ga Ga As As Ca Ga Ga As As Ca Ga Ga As As Ca Ga Ga As As Ca Ga Ga As As Ca Ga Ga As As Ca Ga Ga As As Ca Ga Ga As As Ca Ga Ga As As Ca Ga Ga As As Ca Ga Ga As As", "substrate_atoms": 120, "positions_from_the_learned_potential_A": [[-8.28, 11.36, 7.58], [-10.35, 9.97, 6.92], [-6.21, 14.74, 9.1], [-8.28, 13.4, 9.17], [-8.28, 11.78, 11.26], [-10.35, 10.16, 11.23], [-6.21, 14.75, 13.31], [-8.28, 13.4, 13.31], [-8.28, 11.8, 15.38], [-10.35, 10.2, 15.38], [-6.21, 14.75, 17.45], [-8.28, 13.4, 17.45], [-8.28, 11.8, 19.52], [-10.35, 10.2, 19.52], [-6.21, 14.75, 21.59], [-8.28, 13.4, 21.59], [-8.28, 11.8, 23.66], [-10.35, 10.2, 23.66], [-6.26, 14.76, 25.75], [-8.32, 13.41, 25.71], [-8.34, 11.7, 27.68], [-10.36, 10.09, 27.91], [-6.07, 14.25, 29.76], [-8.3, 13.27, 29.71], [-4.14, 5.46, 7.58], [-2.07, 9.97, 6.92], [-2.07, 8.85, 9.1], [-4.14, 7.5, 9.17], [-4.14, 5.88, 11.26], [-2.07, 10.16, 11.23], [-2.07, 8.85, 13.31], [-4.14, 7.5, 13.31], [-4.14, 5.9, 15.38], [-2.07, 10.2, 15.38], [-2.07, 8.85, 17.45], [-4.14, 7.5, 17.45], [-4.14, 5.9, 19.52], [-2.07, 10.2, 19.52], [-2.07, 8.85, 21.59], [-4.14, 7.5, 21.59], [-4.14, 5.9, 23.66], [-2.07, 10.2, 23.66], [-2.08, 8.76, 25.66], [-4.17, 7.44, 25.75], [-4.23, 5.74, 27.74], [-2.15, 10.02, 27.74], [-2.44, 8.76, 29.84], [-4.38, 7.21, 29.95], [-4.14, 11.36, 7.58], [-6.21, 9.97, 6.92], [-6.21, 8.85, 9.1], [-4.14, 13.4, 9.17], [-4.14, 11.78, 11.26], [-6.21, 10.16, 11.23], [-6.21, 8.85, 13.31], [-4.14, 13.4, 13.31], [-4.14, 11.8, 15.38], [-6.21, 10.2, 15.38], [-6.21, 8.85, 17.45], [-4.14, 13.4, 17.45], [-4.14, 11.8, 19.52], [-6.21, 10.2, 19.52], [-6.21, 8.85, 21.59], [-4.14, 13.4, 21.59], [-4.14, 11.8, 23.66], [-6.21, 10.2, 23.66], [-6.26, 8.78, 25.67], [-4.2, 13.38, 25.71], [-4.17, 11.69, 27.69], [-6.27, 10.11, 27.72], [-6.52, 8.52, 29.55], [-4.11, 12.83, 29.95], [-8.28, 17.25, 7.58], [2.07, 4.08, 6.92], [-10.35, 14.74, 9.1], [0.0, 1.6, 9.17], [-8.28, 17.68, 11.26], [2.07, 4.27, 11.23], [2.07, 2.95, 13.31], [-0.0, 1.6, 13.31], [0.0, 0.0, 15.38], [2.07, 4.3, 15.38], [2.07, 2.95, 17.45], [-0.0, 1.6, 17.45], [0.0, 0.0, 19.52], [2.07, 4.3, 19.52], [2.07, 2.95, 21.59], [-0.0, 1.6, 21.59], [0.0, 0.0, 23.66], [2.07, 4.3, 23.66], [2.07, 3.02, 25.74], [0.05, 1.61, 25.79], [-12.31, 11.88, 27.95], [2.07, 4.51, 27.75], [-10.04, 15.04, 29.79], [0.18, 1.91, 29.98], [-0.0, 5.46, 7.58], [-2.07, 4.08, 6.92], [-2.07, 2.95, 9.1], [0.0, 7.5, 9.17], [0.0, 5.88, 11.26], [-2.07, 4.27, 11.23], [-2.07, 2.95, 13.31], [-0.0, 7.5, 13.31], [0.0, 5.9, 15.38], [-2.07, 4.3, 15.38], [-2.07, 2.95, 17.45], [-0.0, 7.5, 17.45], [0.0, 5.9, 19.52], [-2.07, 4.3, 19.52], [-2.07, 2.95, 21.59], [-0.0, 7.5, 21.59], [0.0, 5.9, 23.66], [-2.07, 4.3, 23.66], [-1.99, 3.01, 25.76], [0.07, 7.57, 25.71], [0.06, 6.21, 27.94], [-1.94, 4.47, 27.81], [-1.9, 3.36, 29.99], [0.04, 7.91, 30.07], [-10.85, 10.47, 53.36], [0.69, 2.73, 53.1], [-1.69, 3.45, 53.1], [0.34, 8.35, 53.56], [-9.61, 15.55, 53.55], [-8.78, 13.42, 51.61], [2.53, 5.26, 51.58], [0.62, 6.83, 51.59], [-1.65, 5.43, 51.56], [-11.76, 12.56, 51.55], [-10.85, 10.47, 49.55], [0.54, 2.4, 49.55], [-1.53, 3.8, 49.56], [0.41, 8.36, 49.56], [-9.68, 15.53, 49.55], [-8.77, 13.42, 47.62], [2.57, 5.3, 47.61], [0.58, 6.79, 47.62], [-1.64, 5.42, 47.62], [-11.77, 12.57, 47.61], [-10.84, 10.47, 45.66], [0.5, 2.35, 45.65], [-1.49, 3.84, 45.66], [0.43, 8.37, 45.66], [-9.7, 15.52, 45.65], [-8.77, 13.42, 43.7], [2.57, 5.3, 43.69], [0.58, 6.79, 43.7], [-1.64, 5.42, 43.7], [-11.77, 12.57, 43.69], [-10.84, 10.47, 41.74], [0.5, 2.35, 41.73], [-1.49, 3.84, 41.74], [0.43, 8.37, 41.74], [-9.7, 15.52, 41.73], [-8.77, 13.42, 39.78], [2.57, 5.3, 39.77], [0.58, 6.79, 39.78], [-1.64, 5.42, 39.78], [-11.77, 12.57, 39.77], [-10.84, 10.47, 37.82], [0.5, 2.35, 37.81], [-1.49, 3.84, 37.82], [0.43, 8.37, 37.82], [-9.7, 15.52, 37.81], [-8.72, 13.38, 35.9], [2.47, 5.32, 35.92], [0.5, 6.78, 35.85], [-1.69, 5.37, 35.86], [-11.82, 12.55, 35.93], [-7.0, 16.41, 34.05], [0.33, 2.28, 33.96], [-1.63, 3.69, 33.89], [0.36, 8.23, 33.84], [2.55, 3.67, 34.04], [-4.62, 4.72, 31.83], [2.46, 4.89, 31.82], [0.5, 6.39, 31.96], [-1.72, 5.07, 31.86], [0.37, 0.62, 32.03], [-2.57, 7.53, 53.36], [-3.45, 11.58, 53.1], [-5.83, 12.3, 53.1], [-7.94, 11.3, 53.56], [-5.47, 6.7, 53.55], [-4.64, 4.57, 51.61], [-5.75, 8.21, 51.58], [-7.66, 9.78, 51.59], [-5.79, 14.28, 51.56], [-3.48, 9.61, 51.55], [-2.57, 7.52, 49.55], [-3.6, 11.25, 49.55], [-5.67, 12.65, 49.56], [-7.87, 11.31, 49.56], [-5.54, 6.69, 49.55], [-4.63, 4.58, 47.62], [-5.71, 8.25, 47.61], [-7.7, 9.74, 47.62], [-5.78, 14.27, 47.62], [-3.49, 9.62, 47.61], [-2.56, 7.52, 45.66], [-3.64, 11.2, 45.65], [-5.63, 12.69, 45.66], [-7.85, 11.32, 45.66], [-5.56, 6.68, 45.65], [-4.63, 4.58, 43.7], [-5.71, 8.25, 43.69], [-7.7, 9.74, 43.7], [-5.78, 14.27, 43.7], [-3.49, 9.62, 43.69], [-2.56, 7.52, 41.74], [-3.64, 11.2, 41.73], [-5.63, 12.69, 41.74], [-7.85, 11.32, 41.74], [-5.56, 6.68, 41.73], [-4.63, 4.58, 39.78], [-5.71, 8.25, 39.77], [-7.7, 9.74, 39.78], [-5.78, 14.27, 39.78], [-3.49, 9.62, 39.77], [-2.56, 7.52, 37.82], [-3.64, 11.2, 37.81], [-5.63, 12.69, 37.82], [-7.85, 11.32, 37.82], [-5.56, 6.68, 37.81], [-4.64, 4.53, 35.81], [-5.63, 8.33, 35.88], [-7.67, 9.74, 35.86], [-5.74, 14.29, 35.86], [-3.46, 9.7, 35.8], [-2.45, 7.37, 33.77], [-3.54, 11.4, 33.82], [-5.56, 12.84, 33.77], [-7.66, 11.36, 33.89], [-5.46, 6.78, 33.9], [-9.15, 13.31, 32.29], [-5.31, 8.45, 32.03], [-7.63, 9.7, 32.03], [-5.79, 14.78, 32.15], [-3.21, 9.66, 32.07]], "relaxed_positions_A": [[-8.28, 11.36, 7.58], [-10.35, 9.97, 6.92], [-6.21, 14.74, 9.1], [-8.28, 13.4, 9.17], [-8.28, 11.78, 11.26], [-10.35, 10.16, 11.23], [-6.21, 14.75, 13.31], [-8.28, 13.4, 13.31], [-8.28, 11.8, 15.38], [-10.35, 10.2, 15.38], [-6.21, 14.75, 17.45], [-8.28, 13.4, 17.45], [-8.28, 11.8, 19.52], [-10.35, 10.2, 19.52], [-6.21, 14.75, 21.59], [-8.28, 13.4, 21.59], [-8.28, 11.8, 23.66], [-10.35, 10.2, 23.66], [-6.25, 14.76, 25.76], [-8.31, 13.4, 25.72], [-8.36, 11.73, 27.73], [-10.37, 10.11, 27.91], [-6.05, 14.3, 29.78], [-8.26, 13.29, 29.76], [-4.14, 5.46, 7.58], [-2.07, 9.97, 6.92], [-2.07, 8.85, 9.1], [-4.14, 7.5, 9.17], [-4.14, 5.88, 11.26], [-2.07, 10.16, 11.23], [-2.07, 8.85, 13.31], [-4.14, 7.5, 13.31], [-4.14, 5.9, 15.38], [-2.07, 10.2, 15.38], [-2.07, 8.85, 17.45], [-4.14, 7.5, 17.45], [-4.14, 5.9, 19.52], [-2.07, 10.2, 19.52], [-2.07, 8.85, 21.59], [-4.14, 7.5, 21.59], [-4.14, 5.9, 23.66], [-2.07, 10.2, 23.66], [-2.07, 8.76, 25.67], [-4.18, 7.44, 25.76], [-4.23, 5.7, 27.73], [-2.15, 10.0, 27.75], [-2.39, 8.73, 29.87], [-4.33, 7.17, 29.97], [-4.14, 11.36, 7.58], [-6.21, 9.97, 6.92], [-6.21, 8.85, 9.1], [-4.14, 13.4, 9.17], [-4.14, 11.78, 11.26], [-6.21, 10.16, 11.23], [-6.21, 8.85, 13.31], [-4.14, 13.4, 13.31], [-4.14, 11.8, 15.38], [-6.21, 10.2, 15.38], [-6.21, 8.85, 17.45], [-4.14, 13.4, 17.45], [-4.14, 11.8, 19.52], [-6.21, 10.2, 19.52], [-6.21, 8.85, 21.59], [-4.14, 13.4, 21.59], [-4.14, 11.8, 23.66], [-6.21, 10.2, 23.66], [-6.25, 8.8, 25.67], [-4.19, 13.37, 25.72], [-4.13, 11.69, 27.72], [-6.26, 10.16, 27.7], [-6.41, 8.34, 29.3], [-4.08, 12.87, 29.99], [-8.28, 17.25, 7.58], [2.07, 4.08, 6.92], [-10.35, 14.74, 9.1], [0.0, 1.6, 9.17], [-8.28, 17.68, 11.26], [2.07, 4.27, 11.23], [2.07, 2.95, 13.31], [0.0, 1.6, 13.31], [0.0, 0.0, 15.38], [2.07, 4.3, 15.38], [2.07, 2.95, 17.45], [0.0, 1.6, 17.45], [0.0, 0.0, 19.52], [2.07, 4.3, 19.52], [2.07, 2.95, 21.59], [0.0, 1.6, 21.59], [0.0, 0.0, 23.66], [2.07, 4.3, 23.66], [2.08, 3.01, 25.75], [0.05, 1.61, 25.79], [-12.32, 11.89, 27.97], [2.08, 4.51, 27.74], [-10.03, 15.05, 29.8], [0.19, 1.91, 29.98], [-0.0, 5.46, 7.58], [-2.07, 4.08, 6.92], [-2.07, 2.95, 9.1], [0.0, 7.5, 9.17], [0.0, 5.88, 11.26], [-2.07, 4.27, 11.23], [-2.07, 2.95, 13.31], [0.0, 7.5, 13.31], [0.0, 5.9, 15.38], [-2.07, 4.3, 15.38], [-2.07, 2.95, 17.45], [0.0, 7.5, 17.45], [0.0, 5.9, 19.52], [-2.07, 4.3, 19.52], [-2.07, 2.95, 21.59], [0.0, 7.5, 21.59], [0.0, 5.9, 23.66], [-2.07, 4.3, 23.66], [-1.98, 3.01, 25.76], [0.07, 7.56, 25.71], [0.06, 6.21, 27.94], [-1.93, 4.46, 27.82], [-1.88, 3.36, 30.03], [0.06, 7.9, 30.07], [-10.87, 10.47, 53.38], [0.67, 2.72, 53.13], [-1.71, 3.45, 53.13], [0.31, 8.34, 53.59], [-9.64, 15.54, 53.58], [-8.8, 13.41, 51.64], [2.5, 5.26, 51.61], [0.6, 6.82, 51.62], [-1.68, 5.42, 51.59], [-11.78, 12.55, 51.58], [-10.87, 10.46, 49.58], [0.51, 2.39, 49.58], [-1.55, 3.8, 49.58], [0.39, 8.35, 49.59], [-9.7, 15.52, 49.58], [-8.79, 13.41, 47.65], [2.55, 5.29, 47.64], [0.56, 6.78, 47.65], [-1.66, 5.41, 47.65], [-11.79, 12.56, 47.64], [-10.86, 10.46, 45.69], [0.48, 2.35, 45.68], [-1.51, 3.84, 45.69], [0.41, 8.36, 45.69], [-9.72, 15.51, 45.68], [-8.79, 13.41, 43.73], [2.55, 5.29, 43.72], [0.56, 6.78, 43.73], [-1.66, 5.41, 43.73], [-11.79, 12.56, 43.72], [-10.86, 10.46, 41.77], [0.48, 2.35, 41.76], [-1.51, 3.84, 41.77], [0.41, 8.36, 41.77], [-9.72, 15.51, 41.76], [-8.79, 13.41, 39.81], [2.55, 5.29, 39.8], [0.56, 6.78, 39.81], [-1.66, 5.41, 39.81], [-11.79, 12.56, 39.8], [-10.86, 10.46, 37.85], [0.48, 2.35, 37.84], [-1.51, 3.84, 37.85], [0.41, 8.36, 37.85], [-9.72, 15.51, 37.84], [-8.78, 13.39, 35.96], [2.45, 5.29, 35.93], [0.49, 6.77, 35.88], [-1.71, 5.37, 35.88], [-11.85, 12.54, 35.94], [-7.04, 16.37, 34.07], [0.3, 2.26, 33.97], [-1.62, 3.7, 33.92], [0.36, 8.22, 33.87], [2.54, 3.64, 34.04], [-4.61, 4.69, 31.92], [2.43, 4.89, 31.84], [0.49, 6.4, 32.0], [-1.74, 5.08, 31.88], [0.34, 0.61, 32.04], [-2.59, 7.52, 53.38], [-3.47, 11.57, 53.13], [-5.85, 12.29, 53.13], [-7.97, 11.29, 53.59], [-5.5, 6.69, 53.58], [-4.66, 4.56, 51.64], [-5.77, 8.2, 51.61], [-7.68, 9.77, 51.62], [-5.82, 14.27, 51.59], [-3.5, 9.61, 51.58], [-2.59, 7.51, 49.58], [-3.62, 11.24, 49.58], [-5.69, 12.64, 49.58], [-7.89, 11.3, 49.59], [-5.56, 6.68, 49.58], [-4.65, 4.57, 47.65], [-5.73, 8.24, 47.64], [-7.72, 9.73, 47.65], [-5.8, 14.26, 47.65], [-3.51, 9.62, 47.64], [-2.58, 7.52, 45.69], [-3.66, 11.19, 45.68], [-5.65, 12.68, 45.69], [-7.87, 11.31, 45.69], [-5.58, 6.67, 45.68], [-4.65, 4.57, 43.73], [-5.73, 8.24, 43.72], [-7.72, 9.73, 43.73], [-5.8, 14.26, 43.73], [-3.51, 9.62, 43.72], [-2.58, 7.52, 41.77], [-3.66, 11.19, 41.76], [-5.65, 12.68, 41.77], [-7.87, 11.31, 41.77], [-5.58, 6.67, 41.76], [-4.65, 4.57, 39.81], [-5.73, 8.24, 39.8], [-7.72, 9.73, 39.81], [-5.8, 14.26, 39.81], [-3.51, 9.62, 39.8], [-2.58, 7.52, 37.85], [-3.66, 11.19, 37.84], [-5.65, 12.68, 37.85], [-7.87, 11.31, 37.85], [-5.58, 6.67, 37.84], [-4.65, 4.52, 35.86], [-5.65, 8.32, 35.91], [-7.68, 9.72, 35.93], [-5.75, 14.28, 35.88], [-3.47, 9.69, 35.82], [-2.47, 7.4, 33.82], [-3.55, 11.37, 33.84], [-5.55, 12.82, 33.82], [-7.67, 11.37, 33.97], [-5.5, 6.79, 33.91], [-9.23, 13.2, 32.32], [-5.34, 8.45, 32.01], [-7.59, 9.56, 32.33], [-5.76, 14.77, 32.18], [-3.21, 9.65, 32.05]], "largest_force_eV_per_A": 0.064}, "notes_on_the_results": {"warnings": ["In r²SCAN's narrower gaps the two crystals' bands overlap, so charge that passes between them may make the offsets too small."]}, "run_times": ["structure search with the learned potential PET-MAD and D3 (240 atoms): 568 s on 16 vCPUs (AMD EPYC).", "r²SCAN+rVV10 potentials and edges of a bulk crystal in our DFT code, 2 runs (4 to 5 atoms): 4 to 6 s each on 16 vCPUs (AMD EPYC).", "HSE06 band edges of a bulk crystal in our DFT code, 2 runs (4 to 5 atoms): 7 to 18 s each on 16 vCPUs (AMD EPYC).", "r²SCAN+rVV10 relaxation of a slab in our DFT code, 5 runs (120 to 240 atoms): 126 to 1,390 s each on 16 vCPUs (AMD EPYC, Intel Xeon).", "r²SCAN+rVV10 single point of a slab in our DFT code, 2 runs (240 atoms): 388 to 529 s each on 60 vCPUs (AMD EPYC, Intel Xeon).", "r²SCAN+rVV10 single point of a slab in our DFT code, 3 runs (120 atoms): 220 to 265 s each on 16 vCPUs (AMD EPYC, Intel Xeon)."]}